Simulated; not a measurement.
{"material": "Pm-3n Mo₃Ga(111) on P-3m1 HfS₂(0001)", "family": "metals on semiconductors and insulators", "design": {"substrate": "HfS2", "film": "Mo3Ga", "fit": 1}, "method": "One abrupt interface between two stoichiometric slabs in vacuum, at 0 K, with the film strained to the substrate. Indices are on the axes of each space group's standard setting. Each crystal was relaxed beforehand in r²SCAN+rVV10 in VASP. The learned potential PET-MAD ranked its faces and endings, and with D3 chose the arrangement, and but for magnetic metals and some other magnets set the film's thinning and inner displacements and each slab's far face, which DFT holds as they are. r²SCAN+rVV10 in our DFT code (PAW, 480 eV, dipole correction) relaxed up to 6 Å on each side of the interface, and the same atoms of each slab alone, for up to three pairs of endings. The values are those of the pair with the highest work of separation less the cost of its two cuts, which is the potential's less what the bare slabs gain in DFT. Band edges are those of the unstrained bulk crystals in HSE06, plus any spin–orbit shift from r²SCAN in VASP, lined up by the atoms' potentials in each slab's middle, and followed to the interface along any field there.", "check_against_measurements": {"summary": "The barriers were compared with published measurements on 249 pairs, whatever face was measured and with a pair's two barriers related by its measured gap, and were 0.45 eV off for electrons and 0.53 for holes (root mean square), with the largest misses on wide gaps. Their differences between two substrates under one metal beat predicting none, though for electrons only narrowly without the gaps of over 5 eV, but those between two metals on one substrate didn't: they were 0.44 eV off against 0.38, though 70% of those measured at 0.2 eV or more had the right sign. The works were compared with those of 62 pairs, mostly from liquid drops on ceramics or glass and then raised by 28% (the median by which the solid metals' calculated surface energies exceed their liquids' measured surface tensions), and were 0.76 J/m² too high on average, most of all on nitrides, SiC and diamond, and their differences were worse than predicting none (1.04 against 0.54 J/m²). The dipole is unchecked. Where two metals' barriers were calculated to differ by 0.65 eV or more, the measured difference was typically a third of that, so a ranking of metals is the calculation's, and may not hold in real contacts. The 25 electron barriers that were calculated at 0.6 eV or less, with 1.5 eV or more for holes, were 0.5 eV too low on average. About a fifth of the library was added after this comparison: most of its magnets, ordered alloys and semimetals, every crystal of over 24 atoms, and those with Pr, Nd or a noble gas. Eleven electron barriers with those metals, seven of them Cr's, were then 0.77 eV off, or 0.43 without Cr on BN, which was 2.2 eV too low. Three more were stopped unfinished.", "properties": {"electron barrier": {"bar": "missed, with an error in a change of substrate of 0.63 eV, against a bar of 0.40 and 1.31 for predicting no change", "least_change_taken_as_resolved": "0.65 eV"}, "hole barrier": {"bar": "missed, with an error in a change of substrate of 0.80 eV, against a bar of 0.40 and 1.71 for predicting no change", "least_change_taken_as_resolved": "0.8 eV"}}, "failed": {"a barrier's change between two metals on one substrate": "an error of 0.44 eV, against a bar of 0.40 and 0.38 for predicting no change", "work of separation": "an error in a change of 1.04 J/m², against a bar of 0.45 and 0.54 for predicting no change"}}, "known_limit": "Against measurements of liquid metals on crystals with a gap, this method's works of separation did worse than predicting no change. They are those of ideal, clean faces, and can be many times the measured ones, above all on diamond, SiC and nitrides.", "warnings": ["Nothing tests how far the two crystals would react in time, or whether this interface could be grown. Other faces, endings or oxygen contents can give very different values."], "caution": "Some of these results are doubtful; see the notes after them.", "substrate": {"formula": "HfS2", "space_group": "P-3m1", "lattice_lengths_A": [3.63, 3.63, 5.885], "face": "(0001)", "cells_in_the_ending": 1, "outer_planes_before_relaxing": "S, Hf at 1.4 Å, S at 2.9 Å", "on_the_relaxed_bare_face": "each element's outermost atom lies at a depth of 0.0 Å for S and 1.4 Å for Hf", "hse06_gap_eV": 1.85, "r2scan_rvv10_gap_without_spin_orbit_coupling_eV": 1.33, "spin_orbit_coupling_included": true, "bare_ionisation_energy_eV": 6.81, "bare_electron_affinity_eV": 4.96}, "film": {"formula": "Mo3Ga", "space_group": "Pm-3n", "lattice_lengths_A": [4.935, 4.935, 4.935], "face": "(111)", "cells_in_the_ending": 1, "outer_planes_before_relaxing": "Mo₃, Ga at 0.7 Å, Mo₃ at 1.4 Å, Ga at 2.1 Å", "on_the_relaxed_bare_face": "each element's outermost atom lies at a depth of 0.0 Å for Mo and 0.3 Å for Ga", "note": "The lattice lengths are the unstrained crystal's, and the bare levels the strained film's.", "bare_work_function_eV": 4.06}, "fit": "1 cell of Mo₃Ga(111) on 4 of HfS₂(0001), with [01-1] along [11-20], in 45.6 Å² and 84 atoms; the film is strained by +4.0% and +4.0% in the plane and −3.2% along its normal", "values": {"electron_barrier_eV": 0.24, "hole_barrier_eV": 1.61, "work_of_separation_J_per_m2": 1.75, "shortest_distance_across_A": 2.43, "interface_dipole_eV": -1.14}, "standard_errors": {"electron_barrier_eV": 0.2, "hole_barrier_eV": 0.2, "interface_dipole_eV": 0.2}, "definitions": {"electron_barrier_eV": "The substrate's conduction edge less the Fermi level.", "hole_barrier_eV": "The Fermi level less the substrate's valence edge.", "work_of_separation_J_per_m2": "The energy to part the interface into two relaxed slabs, with the film still strained.", "shortest_distance_across_A": "The shortest distance between an atom of the substrate and one of the film.", "interface_dipole_eV": "How far joining raises the film's levels against the substrate's, from where a common vacuum level puts them.", "standard_errors": "Rough allowances for tied endings, a field in a slab, charge in r²SCAN's bands or a semimetal's gap on the k-mesh. They aren't statistical, and leave out the method's own error."}, "search": ["the learned potential PET-MAD, with D3's dispersion, relaxed 32 placings of 2 pairs of endings, and has a work of separation of 1.94 J/m² for this one", "HfS₂ ends, before relaxing and in one cell of its face, in S, Hf at 1.4 Å, S at 2.9 Å", "Mo₃Ga ends, before relaxing and in one cell of its face, in Mo₃, Ga at 0.7 Å, Mo₃ at 1.4 Å, Ga at 2.1 Å"], "other_endings": ["in the same DFT with Mo₃Ga ending in Ga, Mo₃ at 0.7 Å, Ga at 1.4 Å, Mo₃ at 2.1 Å, which ranks 0.54 J/m² behind: electron barrier 0.23 eV, hole barrier 1.62 eV, dipole −0.90 eV and work of separation 1.21 J/m², with a bare work function of 4.30 eV for Mo₃Ga and Ga–S nearest across (its joined cell's furthest atom, of Mo, moved 0.36 Å; less sure, for charge in r²SCAN's own bands)"], "bonding": "shortest distance across 2.43 Å (Mo–S, the film's atom first); contacts within 1.17 times their covalent radii and 0.7 Å of both atoms' shortest: Mo–S 19.7 per nm² at 2.43–3.02 Å", "structure": {"cell_A": [[7.26, 0.0, 0.0], [-3.63, 6.287, 0.0], [0.0, 0.0, 48.0]], "symbols": "S Hf S S Hf S S Hf S S Hf S S Hf S S Hf S S Hf S S Hf S S Hf S S Hf S S Hf S S Hf S S Hf S S Hf S S Hf S S Hf S Ga Mo Mo Mo Ga Mo Mo Mo Ga Mo Mo Mo Ga Mo Mo Mo Ga Mo Mo Mo Ga Mo Mo Mo Ga Mo Mo Mo Ga Mo Mo Mo Ga Mo Mo Mo", "substrate_atoms": 48, "positions_from_the_learned_potential_A": [[1.81, 1.04, 7.19], [3.62, 6.27, 8.63], [-0.0, 2.09, 10.06], [1.81, 1.05, 13.07], [0.0, 0.0, 14.51], [-0.0, 2.1, 15.95], [1.81, 1.05, 18.96], [0.0, 0.0, 20.4], [-0.0, 2.1, 21.83], [1.83, 1.06, 24.73], [0.07, 0.01, 26.17], [-0.03, 2.14, 27.7], [-0.0, 4.18, 7.19], [5.44, 3.13, 8.63], [-1.82, 5.23, 10.06], [-0.0, 4.19, 13.07], [5.44, 3.14, 14.51], [-1.81, 5.24, 15.95], [-0.0, 4.19, 18.96], [5.44, 3.14, 20.4], [-1.81, 5.24, 21.83], [0.03, 4.23, 24.77], [-1.8, 3.15, 26.07], [-1.81, 5.19, 27.7], [5.44, 1.04, 7.19], [-0.01, 6.27, 8.63], [3.63, 2.09, 10.06], [5.44, 1.05, 13.07], [3.63, 0.0, 14.51], [3.63, 2.1, 15.95], [5.44, 1.05, 18.96], [3.63, 0.0, 20.4], [3.63, 2.1, 21.83], [5.48, 1.03, 24.77], [3.62, 0.06, 26.18], [3.7, 2.13, 27.7], [3.63, 4.18, 7.19], [1.81, 3.13, 8.63], [1.81, 5.23, 10.06], [3.63, 4.19, 13.07], [1.81, 3.14, 14.51], [1.81, 5.24, 15.95], [3.63, 4.19, 18.96], [1.81, 3.14, 20.4], [1.81, 5.24, 21.83], [3.61, 4.2, 24.77], [1.8, 3.1, 26.18], [1.83, 5.26, 27.66], [-1.81, 3.17, 40.81], [3.58, 0.96, 40.03], [1.04, 2.64, 40.03], [-2.77, 5.89, 40.03], [1.82, 5.26, 39.57], [3.57, 3.06, 38.92], [-0.78, 1.59, 38.92], [-0.95, 4.84, 38.92], [1.82, 1.07, 38.03], [3.64, 5.27, 37.53], [4.54, 0.54, 37.52], [0.93, 3.68, 37.52], [-1.81, 3.17, 36.85], [-0.03, 1.07, 36.1], [-0.87, 5.75, 36.1], [2.75, 2.68, 36.1], [1.82, 5.26, 35.43], [0.02, 3.16, 34.74], [-2.72, 4.75, 34.74], [4.54, 1.58, 34.74], [1.83, 1.07, 34.08], [-0.02, 5.26, 33.36], [2.75, 3.66, 33.36], [6.38, 0.58, 33.36], [-1.8, 3.16, 32.63], [3.68, 1.08, 32.03], [0.89, 2.66, 32.03], [-2.72, 5.75, 32.04], [1.83, 5.26, 31.39], [3.59, 3.27, 30.6], [6.3, 1.49, 30.6], [-0.78, 4.73, 30.6], [1.83, 1.07, 30.14], [3.6, 5.48, 29.34], [4.38, 0.39, 29.34], [1.12, 3.62, 29.34]], "relaxed_positions_A": [[1.81, 1.04, 7.19], [3.62, 6.27, 8.63], [-0.0, 2.09, 10.06], [1.81, 1.05, 13.07], [0.0, 0.0, 14.51], [0.0, 2.1, 15.95], [1.81, 1.05, 18.96], [0.0, 0.0, 20.4], [0.0, 2.1, 21.83], [1.83, 1.06, 24.76], [0.08, 0.02, 26.23], [-0.03, 2.1, 27.73], [-0.0, 4.18, 7.19], [5.44, 3.13, 8.63], [-1.82, 5.23, 10.06], [0.0, 4.19, 13.07], [5.44, 3.14, 14.51], [-1.81, 5.24, 15.95], [0.0, 4.19, 18.96], [5.44, 3.14, 20.4], [-1.81, 5.24, 21.83], [0.03, 4.24, 24.8], [-1.8, 3.16, 26.11], [-1.77, 5.21, 27.74], [5.44, 1.04, 7.19], [-0.01, 6.27, 8.63], [3.63, 2.09, 10.06], [5.44, 1.05, 13.07], [3.63, 0.0, 14.51], [3.63, 2.1, 15.95], [5.44, 1.05, 18.96], [3.63, 0.0, 20.4], [3.63, 2.1, 21.83], [5.48, 1.04, 24.81], [3.61, 0.08, 26.23], [3.66, 2.16, 27.73], [3.63, 4.18, 7.19], [1.81, 3.13, 8.63], [1.81, 5.23, 10.06], [3.63, 4.19, 13.07], [1.81, 3.14, 14.51], [1.81, 5.24, 15.95], [3.63, 4.19, 18.96], [1.81, 3.14, 20.4], [1.81, 5.24, 21.83], [3.61, 4.21, 24.8], [1.8, 3.1, 26.22], [1.83, 5.25, 27.72], [-1.81, 3.17, 40.81], [3.58, 0.96, 40.03], [1.05, 2.64, 40.03], [-2.77, 5.89, 40.03], [1.83, 5.26, 39.57], [3.58, 3.06, 38.92], [-0.78, 1.59, 38.92], [-0.94, 4.84, 38.92], [1.83, 1.07, 38.03], [3.64, 5.27, 37.53], [4.54, 0.54, 37.52], [0.93, 3.68, 37.52], [-1.8, 3.17, 36.85], [-0.03, 1.06, 36.1], [-0.87, 5.75, 36.1], [2.76, 2.68, 36.1], [1.83, 5.26, 35.43], [0.03, 3.16, 34.74], [-2.71, 4.75, 34.74], [4.55, 1.58, 34.74], [1.83, 1.07, 34.08], [-0.02, 5.26, 33.36], [2.75, 3.65, 33.36], [6.39, 0.57, 33.36], [-1.8, 3.17, 32.63], [3.69, 1.09, 32.03], [0.88, 2.66, 32.03], [-2.71, 5.74, 32.03], [1.83, 5.25, 31.4], [3.61, 3.24, 30.55], [6.32, 1.51, 30.56], [-0.81, 4.73, 30.55], [1.83, 1.07, 30.16], [3.62, 5.44, 29.36], [4.41, 0.44, 29.35], [1.08, 3.61, 29.35]], "largest_force_eV_per_A": 0.032}, "notes_on_the_results": {"warnings": ["The Fermi level has reached r²SCAN's own conduction band, whose carriers hold it back, so the barriers are less sure. The edges are read just behind the relaxed atoms."]}, "run_times": ["structure search with the learned potential PET-MAD and D3 (84 atoms): 108 s on 16 vCPUs (AMD EPYC).", "r²SCAN+rVV10 potentials and edges of a bulk crystal in our DFT code (3 atoms): 5 s on 16 vCPUs (AMD EPYC).", "HSE06 band edges of a bulk crystal in our DFT code (3 atoms): 8 s on 16 vCPUs (AMD EPYC).", "r²SCAN+rVV10 relaxation of a slab in our DFT code, 5 runs (36 to 84 atoms): 23 to 1,067 s each on 16 vCPUs (AMD EPYC, Intel Xeon).", "r²SCAN+rVV10 single point of a slab in our DFT code, 5 runs (36 to 84 atoms): 37 to 404 s each on 16 vCPUs (AMD EPYC, Intel Xeon)."]}